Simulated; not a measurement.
{"series": "Adsorption of compounds of Ti on hydroxylated bixbyite In₂O₃(111), with 3.4 bridging OH per nm²", "what_changes": "the ligands", "about": "These values are gathered from the members' own records, and the series may have further members that aren't given here. A pair of members is compared in the methods that have both. The methods disagree on it if two put it in opposite orders, each by more than any stated margin, and it's otherwise too close to tell if one is within that margin. Signs are counted likewise. A percentage is null where the mean size is within the margin. Agreement between methods doesn't show that they're right.", "quantities": [{"quantity": "adsorption energy, in eV", "methods_and_checks": ["Plane-wave PAW DFT, with one adsorbate in a periodic slab's cell. A learned potential proposed the poses, r²SCAN+rVV10 relaxed the best, and the other functionals took its lowest structure, which they relaxed again on metals and left as it was elsewhere, so another form may be lower in them. Each value is for the lowest structure found in which the adsorbate stays whole, counted from the clean slab and the free adsorbate, and is negative for binding. A member that reacted in every start, or in effect in its lowest structure, is missing. Reactions weren't searched for and no barrier was calculated, so a member with no remark on a lower product may be only metastable too. Members can also differ in their cell, as each one's coverage shows, and unlike surfaces in their slab's thickness and in how fully they're ended."], "members": [{"member": "TiCl4", "note": "0.6 per nm²; Ti bonded to the surface's O at 1.67 Å, hydrogen-bonded, with 1 In–O and 1 O–H bonds of the slab opened; its class is unchecked against measurements", "r²SCAN+rVV10": -2.78, "rev-vdW-DF2": -2.09, "RPBE-D3": -1.98, "HSE06-D3": -3.07, "ωB97M-V": -2.99}, {"member": "Ti(NMe2)4", "note": "0.6 per nm²; Ti bonded to the surface's O at 2.01 Å, with 1 In–O bond of the slab opened; its class is unchecked against measurements", "r²SCAN+rVV10": -1.81, "rev-vdW-DF2": -1.16, "RPBE-D3": -1.2, "HSE06-D3": -1.77, "ωB97M-V": -1.86}, {"member": "Ti(OiPr)4", "note": "0.6 per nm²; Ti bonded to the surface's O at 2.00 Å; its class is unchecked against measurements", "r²SCAN+rVV10": -2.56, "rev-vdW-DF2": -1.81, "RPBE-D3": -1.62, "HSE06-D3": -2.49, "ωB97M-V": -2.62}], "agreement": {"margin": 0.05, "all methods": {"on_each_member's_sign": {"agree": 3, "disagree": 0}, "on_each_pair's_order": {"agree": 3, "disagree": 0}}, "rev-vdW-DF2 against r²SCAN+rVV10": {"on_each_member's_sign": {"agree": 3, "disagree": 0}, "on_each_pair's_order": {"agree": 3, "disagree": 0}, "mean_difference": 0.697, "mean_absolute_difference_as_percent_of_the_mean_size": 29.2, "mean_absolute_difference_in_changes_between_members_as_percent_of_their_mean_size": 10.3}, "RPBE-D3 against r²SCAN+rVV10": {"on_each_member's_sign": {"agree": 3, "disagree": 0}, "on_each_pair's_order": {"agree": 3, "disagree": 0}, "mean_difference": 0.783, "mean_absolute_difference_as_percent_of_the_mean_size": 32.9, "mean_absolute_difference_in_changes_between_members_as_percent_of_their_mean_size": 34.0}, "HSE06-D3 against r²SCAN+rVV10": {"on_each_member's_sign": {"agree": 3, "disagree": 0}, "on_each_pair's_order": {"agree": 3, "disagree": 0}, "mean_difference": -0.06, "mean_absolute_difference_as_percent_of_the_mean_size": 5.6, "mean_absolute_difference_in_changes_between_members_as_percent_of_their_mean_size": 37.1}, "ωB97M-V against r²SCAN+rVV10": {"on_each_member's_sign": {"agree": 3, "disagree": 0}, "on_each_pair's_order": {"agree": 3, "disagree": 0}, "mean_difference": -0.107, "mean_absolute_difference_as_percent_of_the_mean_size": 4.5, "mean_absolute_difference_in_changes_between_members_as_percent_of_their_mean_size": 16.5}}}]}